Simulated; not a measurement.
{"material": "P6₃/mmc Nd(0001) on Pbcn AlTaO₄(010)", "family": "metals on semiconductors and insulators", "design": {"substrate": "AlTaO4", "film": "Nd", "fit": 1}, "method": "One abrupt interface between two stoichiometric slabs in vacuum, at 0 K, with the film strained to the substrate. Indices are on the axes of each space group's standard setting. Each crystal was relaxed beforehand in r²SCAN+rVV10 in VASP. The learned potential PET-MAD ranked its faces and endings, and with D3 chose the arrangement, and but for magnetic metals and some other magnets set the film's thinning and inner displacements and each slab's far face, which DFT holds as they are. r²SCAN+rVV10 in our DFT code (PAW, 480 eV, dipole correction) relaxed up to 6 Å on each side of the interface, and the same atoms of each slab alone, for up to three pairs of endings. The values are those of the pair with the highest work of separation less the cost of its two cuts, which is the potential's less what the bare slabs gain in DFT. Band edges are those of the unstrained bulk crystals in HSE06, plus any spin–orbit shift from r²SCAN in VASP, lined up by the atoms' potentials in each slab's middle, and followed to the interface along any field there.", "check_against_measurements": {"summary": "The barriers were compared with published measurements on 249 pairs, whatever face was measured and with a pair's two barriers related by its measured gap, and were 0.45 eV off for electrons and 0.53 for holes (root mean square), with the largest misses on wide gaps. Their differences between two substrates under one metal beat predicting none, though for electrons only narrowly without the gaps of over 5 eV, but those between two metals on one substrate didn't: they were 0.44 eV off against 0.38, though 70% of those measured at 0.2 eV or more had the right sign. The works were compared with those of 62 pairs, mostly from liquid drops on ceramics or glass and then raised by 28% (the median by which the solid metals' calculated surface energies exceed their liquids' measured surface tensions), and were 0.76 J/m² too high on average, most of all on nitrides, SiC and diamond, and their differences were worse than predicting none (1.04 against 0.54 J/m²). The dipole is unchecked. Where two metals' barriers were calculated to differ by 0.65 eV or more, the measured difference was typically a third of that, so a ranking of metals is the calculation's, and may not hold in real contacts. The 25 electron barriers that were calculated at 0.6 eV or less, with 1.5 eV or more for holes, were 0.5 eV too low on average. About a fifth of the library was added after this comparison: most of its magnets, ordered alloys and semimetals, every crystal of over 24 atoms, and those with Pr, Nd or a noble gas. Eleven electron barriers with those metals, seven of them Cr's, were then 0.77 eV off, or 0.43 without Cr on BN, which was 2.2 eV too low. Three more were stopped unfinished.", "properties": {"electron barrier": {"bar": "missed, with an error in a change of substrate of 0.63 eV, against a bar of 0.40 and 1.31 for predicting no change", "least_change_taken_as_resolved": "0.65 eV"}, "hole barrier": {"bar": "missed, with an error in a change of substrate of 0.80 eV, against a bar of 0.40 and 1.71 for predicting no change", "least_change_taken_as_resolved": "0.8 eV"}}, "failed": {"a barrier's change between two metals on one substrate": "an error of 0.44 eV, against a bar of 0.40 and 0.38 for predicting no change", "work of separation": "an error in a change of 1.04 J/m², against a bar of 0.45 and 0.54 for predicting no change"}}, "known_limit": "Against measurements of liquid metals on crystals with a gap, this method's works of separation did worse than predicting no change. They are those of ideal, clean faces, and can be many times the measured ones, above all on diamond, SiC and nitrides.", "warnings": ["The 4f electrons of Nd are held in the core, as for a trivalent atom, by pslibrary's PAW files with an added f projector that was set by agreement with VASP.", "Nothing tests how far the two crystals would react in time, or whether this interface could be grown. Other faces, endings or oxygen contents can give very different values."], "caution": "Some of these results are doubtful; see the notes after them.", "substrate": {"formula": "AlTaO4", "space_group": "Pbcn", "lattice_lengths_A": [4.462, 11.259, 4.749], "face": "(010)", "cells_in_the_ending": 1, "outer_planes_before_relaxing": "AlO₂, TaO₂ at 1.4 Å, TaO₂ at 2.9 Å", "on_the_relaxed_bare_face": "each element's outermost atom lies at a depth of 0.0 Å for O, 0.4 Å for Al and 1.2 Å for Ta", "hse06_gap_eV": 4.98, "r2scan_rvv10_gap_without_spin_orbit_coupling_eV": 3.94, "spin_orbit_coupling_included": true, "bare_ionisation_energy_eV": 7.74, "bare_electron_affinity_eV": 2.76}, "film": {"formula": "Nd", "space_group": "P6_3/mmc", "lattice_lengths_A": [3.691, 3.691, 11.843], "face": "(0001)", "cells_in_the_ending": 1, "outer_planes_before_relaxing": "Nd, Nd at 3.0 Å", "note": "The lattice lengths are the unstrained crystal's, and the bare levels the strained film's.", "bare_work_function_eV": 3.36}, "fit": "9 cells of Nd(0001) on 5 of AlTaO₄(010), with [1-100] along [10-1], in 106.0 Å² and 276 atoms; the film is strained by +3.6% and −3.7% in the plane and −0.2% along its normal", "values": {"electron_barrier_eV": 0.33, "hole_barrier_eV": 4.65, "work_of_separation_J_per_m2": 1.77, "shortest_distance_across_A": 2.43, "interface_dipole_eV": 0.28}, "standard_errors": {"electron_barrier_eV": 0.2, "hole_barrier_eV": 0.2, "interface_dipole_eV": 0.2}, "definitions": {"electron_barrier_eV": "The substrate's conduction edge less the Fermi level.", "hole_barrier_eV": "The Fermi level less the substrate's valence edge.", "work_of_separation_J_per_m2": "The energy to part the interface into two relaxed slabs, with the film still strained.", "shortest_distance_across_A": "The shortest distance between an atom of the substrate and one of the film.", "interface_dipole_eV": "How far joining raises the film's levels against the substrate's, from where a common vacuum level puts them.", "standard_errors": "Rough allowances for tied endings, a field in a slab, charge in r²SCAN's bands or a semimetal's gap on the k-mesh. They aren't statistical, and leave out the method's own error."}, "search": ["the learned potential PET-MAD, with D3's dispersion, relaxed 32 placings, and has a work of separation of 1.94 J/m² for this one", "AlTaO₄ ends, before relaxing and in one cell of its face, in AlO₂, TaO₂ at 1.4 Å, TaO₂ at 2.9 Å", "Nd ends, before relaxing and in one cell of its face, in Nd, Nd at 3.0 Å", "the potential has no spin, and was given La in place of Nd"], "other_endings": [], "bonding": "shortest distance across 2.43 Å (Nd–O, the film's atom first); contacts within 1.17 times their covalent radii and 0.7 Å of both atoms' shortest: Nd–O 17.9 per nm² at 2.43–3.10 Å, Nd–Al 9.4 per nm² at 3.06–3.21 Å", "structure": {"cell_A": [[4.462, 4.749, 0.0], [-13.388, 9.498, 0.0], [0.0, 0.0, 46.08]], "symbols": "O O Al Ta O O O O Ta Al O O O O Al Ta O O O O Ta Al O O O O Al Ta O O O O Ta Al O O O O Al Ta O O O O Ta Al O O O O Al Ta O O O O Ta Al O O O O Al Ta O O O O Ta Al O O O O Al Ta O O O O Ta Al O O O O Al Ta O O O O Ta Al O O O O Al Ta O O O O Ta Al O O O O Al Ta O O O O Ta Al O O O O Al Ta O O O O Ta Al O O O O Al Ta O O O O Ta Al O O O O Al Ta O O O O Ta Al O O O O Al Ta O O O O Ta Al O O O O Al Ta O O O O Ta Al O O O O Al Ta O O O O Ta Al O O O O Al Ta O O O O Ta Al O O O O Al Ta O O O O Ta Al O O O O Al Ta O O O O Ta Al O O O O Al Ta O O O O Ta Al O O Nd Nd Nd Nd Nd Nd Nd Nd Nd Nd Nd Nd Nd Nd Nd Nd Nd Nd Nd Nd Nd Nd Nd Nd Nd Nd Nd Nd Nd Nd Nd Nd Nd Nd Nd Nd", "substrate_atoms": 240, "positions_from_the_learned_potential_A": [[-12.21, 9.37, 6.96], [-10.1, 7.25, 6.96], [-8.92, 10.69, 7.32], [-11.16, 8.31, 8.14], [-7.96, 11.58, 8.5], [-5.43, 9.79, 8.5], [-12.15, 9.15, 9.88], [-10.16, 7.47, 9.88], [-8.93, 10.68, 10.18], [-11.16, 8.31, 11.25], [-7.74, 11.52, 11.39], [-5.65, 9.85, 11.39], [-10.12, 7.49, 12.66], [-12.19, 9.13, 12.66], [-6.69, 10.68, 12.75], [-8.93, 13.06, 13.92], [-5.68, 9.88, 14.13], [-7.7, 11.48, 14.13], [-9.94, 7.51, 15.54], [-12.38, 9.11, 15.54], [-6.69, 10.68, 15.76], [-8.93, 13.06, 16.92], [-5.5, 9.86, 17.01], [-7.89, 11.51, 17.01], [-12.35, 9.13, 18.29], [-9.96, 7.49, 18.29], [-8.93, 10.68, 18.38], [-11.16, 8.31, 19.55], [-7.91, 11.48, 19.76], [-5.47, 9.88, 19.76], [-12.17, 9.11, 21.17], [-10.15, 7.51, 21.17], [-8.93, 10.68, 21.39], [-11.16, 8.31, 22.55], [-7.73, 11.51, 22.64], [-5.66, 9.86, 22.64], [-10.12, 7.49, 23.96], [-12.19, 9.14, 23.95], [-6.69, 10.68, 23.99], [-8.91, 13.05, 25.15], [-5.7, 9.87, 25.43], [-7.7, 11.5, 25.41], [-9.91, 7.47, 26.85], [-12.44, 9.19, 26.79], [-6.72, 10.71, 27.05], [-8.9, 13.15, 28.12], [-5.67, 9.73, 28.36], [-7.76, 11.63, 28.39], [-3.28, 9.37, 6.96], [-1.18, 7.25, 6.96], [-4.46, 5.94, 7.32], [-2.23, 8.31, 8.14], [-3.5, 6.83, 8.5], [-0.96, 5.04, 8.5], [-3.22, 9.15, 9.88], [-1.24, 7.47, 9.88], [-4.46, 5.94, 10.18], [-2.23, 8.31, 11.25], [-3.27, 6.77, 11.39], [-1.19, 5.1, 11.39], [-1.19, 7.49, 12.66], [-3.27, 9.13, 12.66], [-2.23, 5.94, 12.75], [-4.46, 8.31, 13.92], [-1.22, 5.14, 14.13], [-3.24, 6.74, 14.13], [-1.01, 7.51, 15.54], [-3.45, 9.11, 15.54], [-2.23, 5.94, 15.76], [-4.46, 8.31, 16.92], [-1.04, 5.11, 17.01], [-3.42, 6.76, 17.01], [-3.42, 9.13, 18.29], [-1.04, 7.49, 18.29], [-4.46, 5.94, 18.38], [-2.23, 8.31, 19.55], [-3.45, 6.74, 19.76], [-1.01, 5.14, 19.76], [-3.24, 9.11, 21.17], [-1.22, 7.51, 21.17], [-4.46, 5.94, 21.39], [-2.23, 8.31, 22.55], [-3.27, 6.76, 22.64], [-1.19, 5.11, 22.64], [-1.19, 7.49, 23.96], [-3.27, 9.13, 23.96], [-2.24, 5.94, 23.99], [-4.47, 8.32, 25.17], [-1.23, 5.12, 25.42], [-3.21, 6.76, 25.43], [-0.94, 7.45, 26.86], [-3.51, 9.17, 26.85], [-2.21, 5.94, 27.03], [-4.45, 8.32, 28.16], [-1.19, 4.95, 28.36], [-3.25, 6.88, 28.37], [-7.74, 9.37, 6.96], [-5.64, 7.25, 6.96], [-4.46, 10.69, 7.32], [-6.69, 8.31, 8.14], [-7.96, 6.83, 8.5], [-5.43, 5.04, 8.5], [-7.69, 9.15, 9.88], [-5.7, 7.47, 9.88], [-4.46, 10.68, 10.18], [-6.69, 8.31, 11.25], [-7.74, 6.77, 11.39], [-5.65, 5.1, 11.39], [-5.66, 7.49, 12.66], [-7.73, 9.13, 12.66], [-6.69, 5.94, 12.75], [-8.93, 8.31, 13.92], [-5.68, 5.14, 14.13], [-7.7, 6.74, 14.13], [-5.47, 7.51, 15.54], [-7.91, 9.11, 15.54], [-6.69, 5.94, 15.76], [-8.93, 8.31, 16.92], [-5.5, 5.11, 17.01], [-7.89, 6.76, 17.01], [-7.89, 9.13, 18.29], [-5.5, 7.49, 18.29], [-4.46, 10.68, 18.38], [-6.69, 8.31, 19.55], [-7.91, 6.74, 19.76], [-5.47, 5.14, 19.76], [-7.7, 9.11, 21.17], [-5.68, 7.51, 21.17], [-4.46, 10.68, 21.39], [-6.69, 8.31, 22.55], [-7.73, 6.76, 22.64], [-5.66, 5.11, 22.64], [-5.66, 7.49, 23.96], [-7.73, 9.13, 23.96], [-6.7, 5.94, 23.99], [-8.92, 8.3, 25.17], [-5.7, 5.13, 25.42], [-7.69, 6.75, 25.42], [-5.4, 7.43, 26.87], [-7.99, 9.2, 26.85], [-6.67, 5.92, 27.03], [-8.95, 8.34, 28.16], [-5.75, 4.92, 28.41], [-7.71, 6.95, 28.3], [1.18, 4.62, 6.96], [-10.1, 12.0, 6.96], [0.0, 1.19, 7.32], [2.23, 3.56, 8.14], [0.96, 2.09, 8.5], [-9.89, 9.79, 8.5], [1.24, 4.4, 9.88], [-10.16, 12.22, 9.88], [-0.0, 1.19, 10.18], [2.23, 3.56, 11.25], [1.19, 2.02, 11.39], [-10.11, 9.85, 11.39], [-10.12, 12.24, 12.66], [1.19, 4.39, 12.66], [-11.16, 10.68, 12.75], [-0.0, 3.56, 13.92], [-10.15, 9.88, 14.13], [1.22, 1.99, 14.13], [-9.94, 12.26, 15.54], [1.01, 4.36, 15.54], [-11.16, 10.68, 15.76], [-0.0, 3.56, 16.92], [-9.96, 9.86, 17.01], [1.04, 2.01, 17.01], [1.04, 4.39, 18.29], [-9.96, 12.24, 18.29], [-0.0, 1.19, 18.38], [2.23, 3.56, 19.55], [1.01, 1.99, 19.76], [-9.94, 9.88, 19.76], [1.22, 4.36, 21.17], [-10.15, 12.26, 21.17], [-0.0, 1.19, 21.39], [2.23, 3.56, 22.55], [1.19, 2.01, 22.64], [-10.12, 9.86, 22.64], [-10.12, 12.24, 23.95], [1.19, 4.38, 23.94], [-11.15, 10.69, 23.97], [-0.01, 3.56, 25.14], [-10.15, 9.88, 25.41], [1.24, 2.01, 25.4], [-9.88, 12.22, 26.86], [0.96, 4.4, 26.85], [-11.14, 10.71, 26.99], [-0.02, 3.48, 28.11], [-10.22, 9.69, 28.36], [1.21, 2.11, 28.36], [-3.28, 4.62, 6.96], [-1.18, 2.5, 6.96], [0.0, 5.94, 7.32], [-2.23, 3.56, 8.14], [0.96, 6.83, 8.5], [3.5, 5.04, 8.5], [-3.22, 4.4, 9.88], [-1.24, 2.72, 9.88], [-0.0, 5.94, 10.18], [-2.23, 3.56, 11.25], [1.19, 6.77, 11.39], [3.27, 5.1, 11.39], [-1.19, 2.74, 12.66], [-3.27, 4.39, 12.66], [2.23, 5.94, 12.75], [-4.46, 3.56, 13.92], [3.24, 5.14, 14.13], [1.22, 6.74, 14.13], [-1.01, 2.76, 15.54], [-3.45, 4.36, 15.54], [2.23, 5.94, 15.76], [-4.46, 3.56, 16.92], [3.42, 5.11, 17.01], [1.04, 6.76, 17.01], [-3.42, 4.39, 18.29], [-1.04, 2.74, 18.29], [-0.0, 5.94, 18.38], [-2.23, 3.56, 19.55], [1.01, 6.74, 19.76], [3.45, 5.14, 19.76], [-3.24, 4.36, 21.17], [-1.22, 2.76, 21.17], [-0.0, 5.94, 21.39], [-2.23, 3.56, 22.55], [1.19, 6.76, 22.64], [3.27, 5.11, 22.64], [-1.2, 2.74, 23.94], [-3.27, 4.39, 23.96], [2.22, 5.94, 23.96], [-4.46, 3.56, 25.16], [3.23, 5.12, 25.39], [1.22, 6.74, 25.39], [-0.95, 2.68, 26.79], [-3.51, 4.44, 26.84], [2.24, 5.9, 26.97], [-4.42, 3.57, 28.16], [3.21, 5.01, 28.37], [1.26, 6.93, 28.29], [-4.38, 4.8, 39.12], [-1.4, 7.96, 36.31], [-5.8, 5.69, 33.21], [-1.93, 7.91, 30.55], [-6.85, 7.44, 39.12], [-3.88, 10.59, 36.31], [-8.33, 8.35, 33.14], [-3.94, 10.65, 30.39], [-3.38, 8.49, 39.12], [-4.87, 6.9, 36.31], [-4.52, 9.08, 33.11], [-4.54, 6.09, 30.45], [-9.33, 10.07, 39.12], [-10.82, 8.48, 36.31], [-10.88, 10.62, 33.52], [-11.13, 8.21, 30.49], [-5.86, 11.13, 39.12], [-7.35, 9.54, 36.31], [-7.14, 11.66, 33.19], [-6.84, 8.98, 30.47], [1.57, 3.21, 39.12], [0.09, 1.62, 36.31], [0.5, 3.67, 32.88], [0.08, 1.2, 30.4], [-8.34, 13.77, 39.12], [-9.83, 12.18, 36.31], [3.57, 4.88, 33.09], [-9.8, 11.31, 30.4], [-0.9, 5.85, 39.12], [-2.39, 4.26, 36.31], [-1.93, 6.45, 33.26], [-2.2, 3.93, 30.49], [-1.9, 2.16, 39.12], [1.08, 5.32, 36.31], [-3.29, 2.99, 33.16], [0.94, 5.52, 30.26]], "relaxed_positions_A": [[-12.21, 9.37, 6.96], [-10.1, 7.25, 6.96], [-8.92, 10.69, 7.32], [-11.16, 8.31, 8.14], [-7.96, 11.58, 8.5], [-5.43, 9.79, 8.5], [-12.15, 9.15, 9.88], [-10.16, 7.47, 9.88], [-8.93, 10.68, 10.18], [-11.16, 8.31, 11.25], [-7.74, 11.52, 11.39], [-5.65, 9.85, 11.39], [-10.12, 7.49, 12.66], [-12.19, 9.13, 12.66], [-6.69, 10.68, 12.75], [-8.93, 13.06, 13.92], [-5.68, 9.88, 14.13], [-7.7, 11.48, 14.13], [-9.94, 7.51, 15.54], [-12.38, 9.11, 15.54], [-6.69, 10.68, 15.76], [-8.93, 13.06, 16.92], [-5.5, 9.86, 17.01], [-7.89, 11.51, 17.01], [-12.35, 9.13, 18.29], [-9.96, 7.49, 18.29], [-8.93, 10.68, 18.38], [-11.16, 8.31, 19.55], [-7.91, 11.48, 19.76], [-5.47, 9.88, 19.76], [-12.17, 9.11, 21.17], [-10.15, 7.51, 21.17], [-8.93, 10.68, 21.39], [-11.16, 8.31, 22.55], [-7.73, 11.51, 22.64], [-5.66, 9.86, 22.64], [-10.12, 7.49, 23.93], [-12.2, 9.14, 23.92], [-6.69, 10.68, 24.03], [-8.91, 13.05, 25.17], [-5.7, 9.86, 25.41], [-7.7, 11.5, 25.4], [-9.89, 7.46, 26.82], [-12.45, 9.17, 26.79], [-6.71, 10.71, 27.08], [-8.92, 13.16, 28.16], [-5.68, 9.74, 28.38], [-7.75, 11.59, 28.4], [-3.28, 9.37, 6.96], [-1.18, 7.25, 6.96], [-4.46, 5.94, 7.32], [-2.23, 8.31, 8.14], [-3.5, 6.83, 8.5], [-0.96, 5.04, 8.5], [-3.22, 9.15, 9.88], [-1.24, 7.47, 9.88], [-4.46, 5.94, 10.18], [-2.23, 8.31, 11.25], [-3.27, 6.77, 11.39], [-1.19, 5.1, 11.39], [-1.19, 7.49, 12.66], [-3.27, 9.13, 12.66], [-2.23, 5.94, 12.75], [-4.46, 8.31, 13.92], [-1.22, 5.14, 14.13], [-3.24, 6.74, 14.13], [-1.01, 7.51, 15.54], [-3.45, 9.11, 15.54], [-2.23, 5.94, 15.76], [-4.46, 8.31, 16.92], [-1.04, 5.11, 17.01], [-3.42, 6.76, 17.01], [-3.42, 9.13, 18.29], [-1.04, 7.49, 18.29], [-4.46, 5.94, 18.38], [-2.23, 8.31, 19.55], [-3.45, 6.74, 19.76], [-1.01, 5.14, 19.76], [-3.24, 9.11, 21.17], [-1.22, 7.51, 21.17], [-4.46, 5.94, 21.39], [-2.23, 8.31, 22.55], [-3.27, 6.76, 22.64], [-1.19, 5.11, 22.64], [-1.19, 7.49, 23.92], [-3.27, 9.14, 23.93], [-2.23, 5.94, 24.03], [-4.46, 8.31, 25.18], [-1.22, 5.12, 25.4], [-3.21, 6.77, 25.41], [-0.93, 7.46, 26.86], [-3.52, 9.17, 26.84], [-2.2, 5.94, 27.06], [-4.46, 8.32, 28.17], [-1.19, 5.0, 28.38], [-3.25, 6.87, 28.38], [-7.74, 9.37, 6.96], [-5.64, 7.25, 6.96], [-4.46, 10.69, 7.32], [-6.69, 8.31, 8.14], [-7.96, 6.83, 8.5], [-5.43, 5.04, 8.5], [-7.69, 9.15, 9.88], [-5.7, 7.47, 9.88], [-4.46, 10.68, 10.18], [-6.69, 8.31, 11.25], [-7.74, 6.77, 11.39], [-5.65, 5.1, 11.39], [-5.66, 7.49, 12.66], [-7.73, 9.13, 12.66], [-6.69, 5.94, 12.75], [-8.93, 8.31, 13.92], [-5.68, 5.14, 14.13], [-7.7, 6.74, 14.13], [-5.47, 7.51, 15.54], [-7.91, 9.11, 15.54], [-6.69, 5.94, 15.76], [-8.93, 8.31, 16.92], [-5.5, 5.11, 17.01], [-7.89, 6.76, 17.01], [-7.89, 9.13, 18.29], [-5.5, 7.49, 18.29], [-4.46, 10.68, 18.38], [-6.69, 8.31, 19.55], [-7.91, 6.74, 19.76], [-5.47, 5.14, 19.76], [-7.7, 9.11, 21.17], [-5.68, 7.51, 21.17], [-4.46, 10.68, 21.39], [-6.69, 8.31, 22.55], [-7.73, 6.76, 22.64], [-5.66, 5.11, 22.64], [-5.65, 7.49, 23.93], [-7.73, 9.13, 23.92], [-6.7, 5.94, 24.01], [-8.91, 8.3, 25.17], [-5.69, 5.12, 25.38], [-7.7, 6.75, 25.39], [-5.38, 7.43, 26.84], [-7.99, 9.19, 26.83], [-6.66, 5.91, 27.02], [-8.92, 8.32, 28.16], [-5.78, 4.92, 28.39], [-7.66, 6.94, 28.28], [1.18, 4.62, 6.96], [-10.1, 12.0, 6.96], [0.0, 1.19, 7.32], [2.23, 3.56, 8.14], [0.96, 2.09, 8.5], [-9.89, 9.79, 8.5], [1.24, 4.4, 9.88], [-10.16, 12.22, 9.88], [-0.0, 1.19, 10.18], [2.23, 3.56, 11.25], [1.19, 2.02, 11.39], [-10.11, 9.85, 11.39], [-10.12, 12.24, 12.66], [1.19, 4.39, 12.66], [-11.16, 10.68, 12.75], [0.0, 3.56, 13.92], [-10.15, 9.88, 14.13], [1.22, 1.99, 14.13], [-9.94, 12.26, 15.54], [1.01, 4.36, 15.54], [-11.16, 10.68, 15.76], [0.0, 3.56, 16.92], [-9.96, 9.86, 17.01], [1.04, 2.01, 17.01], [1.04, 4.39, 18.29], [-9.96, 12.24, 18.29], [0.0, 1.19, 18.38], [2.23, 3.56, 19.55], [1.01, 1.99, 19.76], [-9.94, 9.88, 19.76], [1.22, 4.36, 21.17], [-10.15, 12.26, 21.17], [0.0, 1.19, 21.39], [2.23, 3.56, 22.55], [1.19, 2.01, 22.64], [-10.12, 9.86, 22.64], [-10.12, 12.24, 23.93], [1.19, 4.39, 23.92], [-11.15, 10.69, 24.01], [-0.0, 3.56, 25.16], [-10.15, 9.87, 25.38], [1.23, 2.01, 25.39], [-9.88, 12.23, 26.88], [0.96, 4.4, 26.85], [-11.13, 10.69, 27.01], [0.0, 3.49, 28.15], [-10.23, 9.68, 28.37], [1.21, 2.06, 28.32], [-3.28, 4.62, 6.96], [-1.18, 2.5, 6.96], [0.0, 5.94, 7.32], [-2.23, 3.56, 8.14], [0.96, 6.83, 8.5], [3.5, 5.04, 8.5], [-3.22, 4.4, 9.88], [-1.24, 2.72, 9.88], [-0.0, 5.94, 10.18], [-2.23, 3.56, 11.25], [1.19, 6.77, 11.39], [3.27, 5.1, 11.39], [-1.19, 2.74, 12.66], [-3.27, 4.39, 12.66], [2.23, 5.94, 12.75], [-4.46, 3.56, 13.92], [3.24, 5.14, 14.13], [1.22, 6.74, 14.13], [-1.01, 2.76, 15.54], [-3.45, 4.36, 15.54], [2.23, 5.94, 15.76], [-4.46, 3.56, 16.92], [3.42, 5.11, 17.01], [1.04, 6.76, 17.01], [-3.42, 4.39, 18.29], [-1.04, 2.74, 18.29], [0.0, 5.94, 18.38], [-2.23, 3.56, 19.55], [1.01, 6.74, 19.76], [3.45, 5.14, 19.76], [-3.24, 4.36, 21.17], [-1.22, 2.76, 21.17], [0.0, 5.94, 21.39], [-2.23, 3.56, 22.55], [1.19, 6.76, 22.64], [3.27, 5.11, 22.64], [-1.19, 2.74, 23.92], [-3.27, 4.39, 23.93], [2.23, 5.93, 24.0], [-4.45, 3.56, 25.17], [3.23, 5.12, 25.38], [1.22, 6.75, 25.38], [-0.95, 2.7, 26.8], [-3.51, 4.45, 26.8], [2.24, 5.91, 27.0], [-4.38, 3.59, 28.17], [3.21, 5.07, 28.39], [1.27, 6.92, 28.32], [-4.34, 4.53, 39.17], [-1.36, 7.68, 36.36], [-6.16, 5.19, 33.36], [-1.91, 7.76, 30.46], [-6.82, 7.16, 39.17], [-3.84, 10.32, 36.36], [-8.56, 7.84, 33.37], [-3.94, 10.63, 30.33], [-3.35, 8.22, 39.17], [-4.83, 6.63, 36.36], [-4.89, 8.66, 33.36], [-4.73, 6.06, 30.35], [-9.3, 9.8, 39.17], [-10.78, 8.21, 36.36], [-11.13, 10.25, 33.42], [-11.06, 8.08, 30.36], [-5.82, 10.86, 39.17], [-7.31, 9.27, 36.36], [-7.46, 11.28, 33.37], [-6.89, 8.97, 30.49], [1.61, 2.94, 39.17], [0.12, 1.35, 36.36], [-0.11, 3.4, 33.35], [0.16, 1.17, 30.35], [-8.3, 13.5, 39.17], [-9.79, 11.9, 36.36], [3.29, 4.43, 33.27], [-9.64, 11.2, 30.41], [-0.87, 5.58, 39.17], [-2.35, 3.99, 36.36], [-2.59, 5.93, 33.39], [-2.21, 3.9, 30.44], [-1.86, 1.89, 39.17], [1.12, 5.05, 36.36], [-3.68, 2.48, 33.33], [1.07, 5.42, 30.27]], "largest_force_eV_per_A": 0.16}, "notes_on_the_results": {"warnings": ["The Fermi level has reached r²SCAN's own conduction band, whose carriers hold it back, so the barriers are less sure. The edges are read just behind the relaxed atoms.", "Relaxation hadn't settled in the joined cell (0.16 eV/Å)."]}, "run_times": ["structure search with the learned potential PET-MAD and D3 (276 atoms): 903 s on 16 vCPUs (AMD EPYC).", "r²SCAN+rVV10 potentials and edges of a bulk crystal in our DFT code (24 atoms): 7 s on 16 vCPUs (AMD EPYC).", "HSE06 band edges of a bulk crystal in our DFT code (24 atoms): 12 s on 60 vCPUs (AMD EPYC).", "r²SCAN+rVV10 relaxation of a slab in our DFT code, 4 runs (240 to 276 atoms): 516 to 3,863 s each on 16 vCPUs (Intel Xeon).", "r²SCAN+rVV10 single point of a slab in our DFT code (276 atoms): 550 s on 60 vCPUs (Intel Xeon).", "r²SCAN+rVV10 single point of a slab in our DFT code (240 atoms): 367 s on 16 vCPUs (Intel Xeon).", "r²SCAN+rVV10 relaxation of a slab in our DFT code (36 atoms): 1,195 s on 16 vCPUs (Intel Xeon).", "r²SCAN+rVV10 single point of a slab in our DFT code (36 atoms): 211 s on 16 vCPUs (Intel Xeon)."]}